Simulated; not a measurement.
{"what": "the Hf 4f XPS line, atom by atom", "series": ["the Hf 4f line in this stack, by the atom's bonds and depth, with typical atoms of the commonest and the most unlike bondings"], "stack": "amorphous HfO₂ on amorphous InGa₃Zn₂O₈", "model": "The clean cell has 260 atoms and is 11.0 × 11.0 Å in the plane. It repeats 14 Å of amorphous InGa₃Zn₂O₈ and 12 Å of amorphous HfO₂, with no vacuum. The periodic stack has 14 Å of amorphous InGa₃Zn₂O₈ and 12 Å of amorphous HfO₂, with two abrupt interfaces and no hydrogen. Both glasses were melted and quenched together, with walls to keep their cations from mixing, on the learned potential NEP89, and then annealed on the learned potential PET-MAD, while a restraint kept the layers from polarising along the normal. This one was chosen from 8 that r²SCAN relaxed, by their energies, gaps, built-in fields and odd coordinations. It was quenched as InGaZnO₄, and Ga then replaced half of the In, evenly in depth and on the sites with fewer neighbours. r²SCAN aged it by keeping whichever of 601 local disturbances lowered it, and relaxed its atoms and its period at a fixed area. The glass rearranged on that replacement, with atoms moving by up to 2.3 Å, so a site may have other neighbours than in the InGaZnO₄ stack. It is one model of many possible local structures.", "method": "XPS binding energies by ΔSCF in VASP 6.6.1, with plane waves to 420 eV and PAW potentials, in the screened hybrid HSE06, the meta-GGA r²SCAN and the GGA PBEsol, each self-consistent. A binding energy is the total energy with one core electron taken from one atom, less the ground state's, with the atoms held. The valence electrons relax about the hole. The hole is spherical and has no spin, and the other core electrons are frozen, so there are no multiplets, spin–orbit splittings, satellites or widths. The structures were relaxed beforehand in our DFT code's HSE06. The runs have the one k-point (¼, ¼, ¼). The electron leaves the cell, and the hole's periodic images are removed by this study's own solution of Komsa and Pasquarello's model, with the layers' calculated optical permittivities. That leaves a lone hole at its nearest interface, with the thick layer on each side going on for ever, and with any layer of under 8.5 Å between them as it is. No layer has free carriers. The PAW files are Ga_d, Hf_sv_GW, In_d, O and Zn. VASP's warning from BRMIX comes once, as a charged cell's run starts from neutral atoms' densities, and is harmless there. Where mixing didn't settle, a run went on by direct minimisation, and any error from FEXCP is that first try's.", "known_errors": "Against measurements, this study's HSE06 values (r²SCAN's at metals) were off on average by 0.32 eV (28.4%) in 55 shifts of atoms at interfaces or defects (with the right sign in 50 of the 51 of 0.3 eV or more), 0.33 eV (12.1%) in 16 shifts between layers (with the right sign in 16 of the 16 of 0.3 eV or more) and 0.42 eV (42% of a typical shift of 1 eV) in 38 lines counted from another element's or from a metal's Fermi level. Our marks are 25% with nine right signs in ten for each of the first two groups, and 0.5 eV for the third. By those, the first misses. Without GeO₂'s values, whose miss led us to change Ge's PAW file, the first group was 0.29 eV (26.6%) off, and the first misses. 49 more measured values have no calculated one. A measured peak's assignment to a bonding is itself often inferred, and some were measured on another shell, as Ga's and Ge's 3d. As a test of the frozen core, HSE06's shifts between gas molecules were set against all-electron ΔSCF in PySCF: Hf 4f was, on average over 3 shifts, 0.29 eV (21%) too large. In r²SCAN, a cell of twice the area moved six shifts in three clean stacks by up to 0.04 eV (4% of a shift of 1 eV), and a 4 × 4 mesh of k-points by up to 0.01. A shift between two layers includes this model's interface dipole. Its error can only be judged from the band offsets, which have the functional's own error too.", "conventions": "A shift is positive where the binding energy is higher, and counts from a layer's mean line in the clean stack: Hf 4f from that of the amorphous HfO₂. A mean line is that of the layer's regular inner atoms, with their mean initial state and the mean screening of up to three of them. A shift's initial-state part is that of the core's Kohn–Sham level in the ground state, and its final-state part is the rest, which comes from how the hole is screened. Where both layers have an element, each atom's shift counts from the layer in which it lies. No shift between the two layers is given, since this model's interface dipole is probably far from a real stack's. Each binding energy is calculated as a difference from the same line in a gas. A shift uses no measured value. The valence edge of amorphous InGa₃Zn₂O₈ is its bulk's, at the layer's middle in the clean stack, in each functional's own bands, and a crystal's includes spin–orbit coupling. Its distance from this cell's last filled level is our DFT code's, with r²SCAN's for PBEsol. A measurement from the Fermi level is higher by that level's height over the edge. An IAO charge is an atom's charge in our DFT code's intrinsic atomic orbitals, in HSE06, without the hole. Atoms keep their numbers in the clean stack. A depth counts from the plane that divides two layers, which an interface's own atoms can lie on either side of. Interface 1 is amorphous InGa₃Zn₂O₈ under amorphous HfO₂. Interface 2 is amorphous InGa₃Zn₂O₈ over amorphous HfO₂.", "mean_lines": [{"line": "Hf 4f", "layer": "amorphous HfO₂", "inner_atoms": 20, "of_which_a_hole_counts_in_the_mean": 3, "shift_eV": "the zero", "standard_deviation_of_their_initial_state_shifts_in_PBEsol_eV": 0.17, "slope_of_the_layer's_initial_state_shifts_along_z_in_PBEsol_eV_per_nm": 0.06, "part of the line that is screening by the other layers, in the continuum model, eV": 0.01}], "atoms_with_a_hole": [{"atom": "Hf144", "place": "0.2 Å into the amorphous HfO₂ from interface 1", "bonds_angstrom": {"O113": 2.034, "O237": 2.05, "O128": 2.059, "O91": 2.139, "O193": 2.145, "O212": 2.206, "O195": 2.276}, "iao_charge": 1.48, "Hf 4f shift, eV": {"HSE06": -0.48, "r²SCAN": -0.45, "PBEsol": -0.47}, "parts_of_PBEsol's_shift_eV": {"initial_state": -0.49, "final_state": 0.02}}, {"atom": "Hf143", "place": "1.1 Å into the amorphous HfO₂ from interface 1", "bonds_angstrom": {"O84": 2.031, "O130": 2.049, "O128": 2.07, "O129": 2.088, "O182": 2.105, "O195": 2.255}, "iao_charge": 1.57, "Hf 4f shift, eV": {"HSE06": 0.23, "r²SCAN": 0.19, "PBEsol": 0.17}, "parts_of_PBEsol's_shift_eV": {"initial_state": 0.15, "final_state": 0.02}}, {"atom": "Hf174", "place": "1.4 Å into the amorphous HfO₂ from interface 1", "bonds_angstrom": {"O117": 1.977, "O130": 2.006, "O201": 2.016, "O210": 2.018, "O257": 2.129}, "iao_charge": 1.57, "Hf 4f shift, eV": {"HSE06": 0.05, "r²SCAN": 0.01, "PBEsol": 0.0}, "parts_of_PBEsol's_shift_eV": {"initial_state": -0.08, "final_state": 0.08}}, {"atom": "Hf179", "place": "3.4 Å into the amorphous HfO₂ from interface 1", "bonds_angstrom": {"O128": 2.041, "O190": 2.059, "O127": 2.101, "O193": 2.18, "O97": 2.205, "O187": 2.231, "O140": 2.519, "O129": 2.566}, "iao_charge": 1.53, "Hf 4f shift, eV": {"HSE06": 0.15, "r²SCAN": 0.14, "PBEsol": 0.11}, "parts_of_PBEsol's_shift_eV": {"initial_state": 0.16, "final_state": -0.05}}, {"atom": "Hf177", "place": "5.6 Å into the amorphous HfO₂ from interface 1", "bonds_angstrom": {"O87": 2.013, "O255": 2.035, "O241": 2.04, "O252": 2.041, "O194": 2.054, "O232": 2.501}, "iao_charge": 1.51, "Hf 4f shift, eV": {"HSE06": -0.07, "r²SCAN": -0.08, "PBEsol": -0.07}, "parts_of_PBEsol's_shift_eV": {"initial_state": -0.11, "final_state": 0.04}}, {"atom": "Hf160", "place": "5.7 Å into the amorphous HfO₂ from interface 1", "bonds_angstrom": {"O214": 2.063, "O246": 2.109, "O226": 2.146, "O243": 2.148, "O232": 2.195, "O241": 2.201, "O217": 2.301}, "iao_charge": 1.58, "Hf 4f shift, eV": {"HSE06": 0.15, "r²SCAN": 0.15, "PBEsol": 0.14}, "parts_of_PBEsol's_shift_eV": {"initial_state": 0.18, "final_state": -0.04}}, {"atom": "Hf176", "place": "4.8 Å into the amorphous HfO₂ from interface 2", "bonds_angstrom": {"O131": 2.083, "O126": 2.097, "O254": 2.098, "O208": 2.109, "O138": 2.167, "O216": 2.243, "O221": 2.291}, "iao_charge": 1.56, "Hf 4f shift, eV": {"HSE06": -0.15, "r²SCAN": -0.13, "PBEsol": -0.12}, "parts_of_PBEsol's_shift_eV": {"initial_state": -0.12, "final_state": 0.0}}, {"atom": "Hf158", "place": "4.4 Å into the amorphous HfO₂ from interface 2", "bonds_angstrom": {"O226": 1.967, "O258": 1.989, "O194": 2.01, "O223": 2.019, "O100": 2.182}, "iao_charge": 1.54, "Hf 4f shift, eV": {"HSE06": -0.12, "r²SCAN": -0.13, "PBEsol": -0.12}, "parts_of_PBEsol's_shift_eV": {"initial_state": -0.16, "final_state": 0.04}}, {"atom": "Hf155", "place": "0.8 Å into the amorphous HfO₂ from interface 2", "bonds_angstrom": {"O256": 2.019, "O189": 2.088, "O230": 2.136, "O186": 2.141, "O106": 2.176, "O192": 2.198, "O125": 2.643}, "iao_charge": 1.55, "Hf 4f shift, eV": {"HSE06": 0.07, "r²SCAN": 0.04, "PBEsol": 0.02}, "parts_of_PBEsol's_shift_eV": {"initial_state": 0.05, "final_state": -0.03}}], "agreement_of_the_functionals_on_those_shifts": {"margin": 0.1, "all methods": {"on_each_atom's_sign": {"agree": 6, "disagree": 0, "too_close_to_tell": 3}, "on_each_pair's_order": {"agree": 23, "disagree": 0, "too_close_to_tell": 13}}, "r²SCAN against HSE06": {"on_each_atom's_sign": {"agree": 6, "disagree": 0, "too_close_to_tell": 3}, "on_each_pair's_order": {"agree": 24, "disagree": 0, "too_close_to_tell": 12}, "mean_difference": -0.01, "mean_absolute_difference_as_percent_of_the_mean_size": 12.9, "mean_absolute_difference_in_changes_between_atoms_as_percent_of_their_mean_size": 11.8}, "PBEsol against HSE06": {"on_each_atom's_sign": {"agree": 6, "disagree": 0, "too_close_to_tell": 3}, "on_each_pair's_order": {"agree": 23, "disagree": 0, "too_close_to_tell": 13}, "mean_difference": -0.0189, "mean_absolute_difference_as_percent_of_the_mean_size": 17.0, "mean_absolute_difference_in_changes_between_atoms_as_percent_of_their_mean_size": 15.4}}, "PBEsol's initial-state shifts of all the Hf atoms, with no hole": [{"layer": "amorphous HfO₂", "bonded_to": "five O", "atoms": 2, "mean_eV": -0.12, "range_eV": [-0.16, -0.08]}, {"layer": "amorphous HfO₂", "bonded_to": "six O", "atoms": 22, "mean_eV": -0.01, "range_eV": [-0.41, 0.61]}, {"layer": "amorphous HfO₂", "bonded_to": "seven O", "atoms": 14, "mean_eV": -0.01, "range_eV": [-0.49, 0.3]}, {"layer": "amorphous HfO₂", "bonded_to": "eight O", "atoms": 2, "mean_eV": 0.0, "range_eV": [-0.17, 0.16]}], "median minutes for one hole on 32 CPUs, with each functional starting from the last one's orbitals": {"PBEsol": 10.5, "r²SCAN": 8.3, "HSE06": 97.8}, "run_times": ["single points of the ground state in VASP, in PBEsol, then r²SCAN, then HSE06 (260 atoms): 9,254 s on 32 vCPUs (AMD EPYC).", "single points with a core hole in VASP, in PBEsol, then r²SCAN, then HSE06, 9 runs (260 atoms): 6,384 to 8,618 s each on 32 vCPUs (AMD EPYC)."]}